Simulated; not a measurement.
{"series": "Mn clusters on bare InP(110)", "what_changes": "the number of atoms", "about": "These values are gathered from the members' own records, and the series may have further members that aren't given here. A pair of members is compared in the methods that have both. The methods disagree on it if two put it in opposite orders, each by more than any stated margin, and it's otherwise too close to tell if one is within that margin. Signs are counted likewise. A percentage is null where the mean size is within the margin. Agreement between methods doesn't show that they're right.", "quantities": [{"quantity": "binding of the last atom, against a lone adatom, in eV", "methods_and_checks": ["Slab DFT in our DFT code, on the lowest flat and heaped clusters that a search with learned potentials and DFT found. Each semilocal method relaxed those, and any hybrid's or VASP's values are single points. A positive binding is a gain. One that breaks or much stretches a bond of the slab counts as reacted, and is used only where no other was found, or where most clusters react. A cluster is heaped if an atom sits on top of others, or stands over 1.2 Å above one and clearly further from the slab, so an upright one counts. Any other is called flat, and can be tilted, puckered or even three-dimensional. Either may be a saddle. This method missed our own marks against measurements. In r²SCAN+rVV10, dimers' binding on metals had a median error of 47% (0.09 eV; always guessing the measured median gives 34%), too strong in 6 of 14, with the right sign in 10 of 11 changes over 0.1 eV. Lone atoms' binding, nearly all on metals, had a median error of 26% (0.53 eV; always guessing the measured median gives 15%), too strong in 21 of 26, with the right sign in 48 of 62 changes over 0.1 eV. Whether the flat cluster of six is the lower gave the observed wetting in 50 of 59 pairs, and wrongly said 'wets' in 9 and 'does not wet' in 0, while guessing that metals alone are wetted gets 50. No nitride, silica or passivated face was among these. The search can miss a form's lowest cluster, and the slab, its mesh or a sheet's cell can be too small. A search of twice the effort from another seed, on 25 random pairs whose surface mostly stays intact, ended over 0.1 eV lower for 8 of 129 structures and as much higher for 1 (by at most 1.2 eV, or 11% of that one's binding against free atoms). It found 6 forms that the first hadn't, and missed 3. With a denser mesh (and a metal one layer thicker) or a wider sheet, the binding per atom of 12 clusters of four against free atoms moved by at most 0.09 eV (2%). Heaped less flat moved by at most 0.11 eV (10% of its mean size), but for one case whose new search missed the lowest heap, by 2.0 eV."], "members": [{"member": "2 atoms", "note": "A reacted structure lies 0.5 eV lower in r²SCAN+rVV10. Its own record lists doubts.", "r²SCAN+rVV10": 0.2, "PBEsol": 0.71, "rev-vdW-DF2": 0.69, "HSE06+D3(BJ)": -0.11}, {"member": "4 atoms", "note": "Its flat form's atoms differ in height by 1.0 Å, so that form isn't a level layer. Its heaped form reaches 1.5 Å deeper than the flat one, into the surface or a hollow of it, and so isn't a mound on top. A reacted structure lies 0.8 eV lower in r²SCAN+rVV10. In HSE06+D3(BJ), PBEsol and rev-vdW-DF2 a structure is from another search. Its own record lists doubts.", "r²SCAN+rVV10": 0.92, "PBEsol": 1.62, "rev-vdW-DF2": 0.87}], "agreement": {"margin": 0.05, "all methods": {"on_each_member's_sign": {"agree": 1, "disagree": 1}, "on_each_pair's_order": {"agree": 1, "disagree": 0}}, "PBEsol against r²SCAN+rVV10": {"on_each_member's_sign": {"agree": 2, "disagree": 0}, "on_each_pair's_order": {"agree": 1, "disagree": 0}, "mean_difference": 0.605, "mean_absolute_difference_as_percent_of_the_mean_size": 108.0, "mean_absolute_difference_in_changes_between_members_as_percent_of_their_mean_size": 26.4}, "rev-vdW-DF2 against r²SCAN+rVV10": {"on_each_member's_sign": {"agree": 2, "disagree": 0}, "on_each_pair's_order": {"agree": 1, "disagree": 0}, "mean_difference": 0.22, "mean_absolute_difference_as_percent_of_the_mean_size": 48.2, "mean_absolute_difference_in_changes_between_members_as_percent_of_their_mean_size": 75.0}}}, {"quantity": "heaped less flat, for the whole cluster (positive if flat is lower), in eV", "methods_and_checks": ["Slab DFT in our DFT code, on the lowest flat and heaped clusters that a search with learned potentials and DFT found. Each semilocal method relaxed those, and any hybrid's or VASP's values are single points. A positive binding is a gain. One that breaks or much stretches a bond of the slab counts as reacted, and is used only where no other was found, or where most clusters react. A cluster is heaped if an atom sits on top of others, or stands over 1.2 Å above one and clearly further from the slab, so an upright one counts. Any other is called flat, and can be tilted, puckered or even three-dimensional. Either may be a saddle. This method missed our own marks against measurements. In r²SCAN+rVV10, dimers' binding on metals had a median error of 47% (0.09 eV; always guessing the measured median gives 34%), too strong in 6 of 14, with the right sign in 10 of 11 changes over 0.1 eV. Lone atoms' binding, nearly all on metals, had a median error of 26% (0.53 eV; always guessing the measured median gives 15%), too strong in 21 of 26, with the right sign in 48 of 62 changes over 0.1 eV. Whether the flat cluster of six is the lower gave the observed wetting in 50 of 59 pairs, and wrongly said 'wets' in 9 and 'does not wet' in 0, while guessing that metals alone are wetted gets 50. No nitride, silica or passivated face was among these. The search can miss a form's lowest cluster, and the slab, its mesh or a sheet's cell can be too small. A search of twice the effort from another seed, on 25 random pairs whose surface mostly stays intact, ended over 0.1 eV lower for 8 of 129 structures and as much higher for 1 (by at most 1.2 eV, or 11% of that one's binding against free atoms). It found 6 forms that the first hadn't, and missed 3. With a denser mesh (and a metal one layer thicker) or a wider sheet, the binding per atom of 12 clusters of four against free atoms moved by at most 0.09 eV (2%). Heaped less flat moved by at most 0.11 eV (10% of its mean size), but for one case whose new search missed the lowest heap, by 2.0 eV."], "members": [{"member": "3 atoms", "note": "Its flat form's atoms differ in height by 1.1 Å, so that form isn't a level layer. Its heaped form reaches 1.4 Å deeper than the flat one, into the surface or a hollow of it, and so isn't a mound on top. A reacted structure lies 0.8 eV lower in r²SCAN+rVV10. In PBEsol and rev-vdW-DF2 a structure is from another search. Its own record lists doubts.", "r²SCAN+rVV10": -0.02, "PBEsol": 0.06, "rev-vdW-DF2": 0.15}, {"member": "4 atoms", "note": "Its flat form's atoms differ in height by 1.0 Å, so that form isn't a level layer. Its heaped form reaches 1.5 Å deeper than the flat one, into the surface or a hollow of it, and so isn't a mound on top. A reacted structure lies 0.8 eV lower in r²SCAN+rVV10. In HSE06+D3(BJ), PBEsol and rev-vdW-DF2 a structure is from another search. Its own record lists doubts.", "r²SCAN+rVV10": -0.75, "PBEsol": -1.0, "rev-vdW-DF2": -0.34, "HSE06+D3(BJ)": -0.92}, {"member": "6 atoms", "note": "Its flat form's atoms differ in height by 2.0 Å, so that form isn't a level layer. A reacted structure lies 1.6 eV lower in r²SCAN+rVV10. Its own record lists doubts.", "r²SCAN+rVV10": 0.33, "HSE06+D3(BJ)": 0.34}], "agreement": {"margin": 0.05, "all methods": {"on_each_member's_sign": {"agree": 2, "disagree": 0, "too_close_to_tell": 1}, "on_each_pair's_order": {"agree": 2, "disagree": 0}}, "PBEsol against r²SCAN+rVV10": {"on_each_member's_sign": {"agree": 1, "disagree": 0, "too_close_to_tell": 1}, "on_each_pair's_order": {"agree": 1, "disagree": 0}, "mean_difference": -0.085, "mean_absolute_difference_as_percent_of_the_mean_size": 42.9, "mean_absolute_difference_in_changes_between_members_as_percent_of_their_mean_size": 45.2}, "rev-vdW-DF2 against r²SCAN+rVV10": {"on_each_member's_sign": {"agree": 1, "disagree": 0, "too_close_to_tell": 1}, "on_each_pair's_order": {"agree": 1, "disagree": 0}, "mean_difference": 0.29, "mean_absolute_difference_as_percent_of_the_mean_size": 75.3, "mean_absolute_difference_in_changes_between_members_as_percent_of_their_mean_size": 32.9}, "HSE06+D3(BJ) against r²SCAN+rVV10": {"on_each_member's_sign": {"agree": 2, "disagree": 0}, "on_each_pair's_order": {"agree": 1, "disagree": 0}, "mean_difference": -0.08, "mean_absolute_difference_as_percent_of_the_mean_size": 16.7, "mean_absolute_difference_in_changes_between_members_as_percent_of_their_mean_size": 16.7}}}]}